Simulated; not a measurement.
{"material": "I222 Ag₂BaSnSe₄(010) on R3m InSe(0001)", "family": "junctions of semiconductors and insulators", "design": {"substrate": "InSe R3m", "film": "Ag2BaSnSe4", "fit": 1}, "method": "One abrupt interface between two stoichiometric slabs in vacuum, at 0 K, with the film strained to the substrate. Indices are on the axes of each space group's standard setting. Each crystal was relaxed beforehand in r²SCAN+rVV10 in VASP. The learned potential PET-MAD ranked its faces and endings, and with D3 chose the arrangement, and but for magnetic metals and some other magnets set the film's thinning and inner displacements and each slab's far face, which DFT holds as they are. r²SCAN+rVV10 in our DFT code (PAW, 480 eV, dipole correction) relaxed up to 6 Å on each side of the interface, and the same atoms of each slab alone, for up to three pairs of endings. The values are those of the pair with the highest work of separation less the cost of its two cuts, which is the potential's less what the bare slabs gain in DFT. Band edges are those of the unstrained bulk crystals in HSE06, plus any spin–orbit shift from r²SCAN in VASP, lined up by the atoms' potentials in each slab's middle, and followed to the interface along any field there.", "check_against_measurements": {"summary": "The valence offsets were compared with published measurements on 103 pairs, whatever face was measured, and the conduction offsets on 40, many of them derived from measured gaps. They were 0.91 and 0.93 eV off (root mean square). Half of the valence offsets were within 0.38 eV, but 19 missed by over 1 eV, and the worst by 3.9 eV. Sorted afterwards, those with a face that is said to be made neutral by a partly filled plane, or with a warning of a field, did no better than predicting no change, and those with a gap of over 6 eV were about 1.2 eV off. The work and the dipole are unchecked. About a fifth of the library was added after this comparison: most of its magnets, ordered alloys and semimetals, every crystal of over 24 atoms, and those with Pr, Nd or a noble gas.", "properties": {"valence offset": {"bar": "missed, with a mean error in a change of 0.92 eV, against a bar of 0.35 and 1.76 for predicting no change", "least_change_taken_as_resolved": "0.95 eV"}, "conduction offset": {"bar": "missed, with a mean error in a change of 0.70 eV, against a bar of 0.35 and 1.42 for predicting no change", "least_change_taken_as_resolved": "0.95 eV"}}}, "known_limit": "Our DFT code often warns that a k-mesh, which is shifted off Γ, lacks the crystal's symmetry. For 107 bulk crystals with that warning, the HSE06 gaps were within 0.1 eV of VASP's. Its effect on the slabs is untested.", "warnings": ["Nothing tests how far the two crystals would react in time, or whether this interface could be grown. Other faces, endings or oxygen contents can give very different values."], "substrate": {"formula": "InSe", "space_group": "R3m", "lattice_lengths_A": [4.022, 4.022, 25.297], "face": "(0001)", "cells_in_the_ending": 1, "outer_planes_before_relaxing": "Se, In at 1.3 Å", "on_the_relaxed_bare_face": "each element's outermost atom lies at a depth of 0.0 Å for Se and 1.3 Å for In", "hse06_gap_eV": 1.12, "r2scan_rvv10_gap_without_spin_orbit_coupling_eV": 0.8, "spin_orbit_coupling_included": true, "bare_ionisation_energy_eV": 5.68, "bare_electron_affinity_eV": 4.55}, "film": {"formula": "Ag2BaSnSe4", "space_group": "I222", "lattice_lengths_A": [7.139, 7.479, 8.349], "face": "(010)", "cells_in_the_ending": 1, "outer_planes_before_relaxing": "Se₂, Ag₂BaSn at 1.5 Å, Se₂ at 3.0 Å", "on_the_relaxed_bare_face": "each element's outermost atom lies at a depth of 0.0 Å for Se, 1.4 Å for Sn, 1.6 Å for Ag and 1.7 Å for Ba", "note": "The lattice lengths are the unstrained crystal's, and the bare levels the strained film's.", "hse06_gap_eV": 0.87, "r2scan_rvv10_gap_without_spin_orbit_coupling_eV": 0.39, "spin_orbit_coupling_included": true, "bare_ionisation_energy_eV": 5.11, "bare_electron_affinity_eV": 4.24}, "fit": "1 cell of Ag₂BaSnSe₄(010) on 4 of InSe(0001), with [100] along [10-10], in 56.0 Å² and 96 atoms; the film is strained by −2.4% and −3.7% in the plane and +3.8% along its normal", "values": {"valence_offset_eV": 0.63, "conduction_offset_eV": 0.38, "work_of_separation_J_per_m2": 0.2, "shortest_distance_across_A": 3.5, "interface_dipole_eV": 0.07, "alignment": "staggered (type II), with the lower conduction edge in InSe and the higher valence edge in Ag₂BaSnSe₄"}, "standard_errors": {}, "definitions": {"valence_offset_eV": "The film's valence edge less the substrate's.", "conduction_offset_eV": "The film's conduction edge less the substrate's.", "work_of_separation_J_per_m2": "The energy to part the interface into two relaxed slabs, with the film still strained.", "shortest_distance_across_A": "The shortest distance between an atom of the substrate and one of the film.", "interface_dipole_eV": "How far joining raises the film's levels against the substrate's, from where a common vacuum level puts them."}, "search": ["the learned potential PET-MAD, with D3's dispersion, relaxed 32 placings, and has a work of separation of 0.20 J/m² for this one", "InSe ends, before relaxing and in one cell of its face, in Se, In at 1.3 Å", "Ag₂BaSnSe₄ ends, before relaxing and in one cell of its face, in Se₂, Ag₂BaSn at 1.5 Å, Se₂ at 3.0 Å", "Ag₂BaSnSe₄ is chiral, and the search may have laid it in either hand"], "other_endings": [], "bonding": "shortest distance across 3.50 Å (Se–Se, the film's atom first); contacts within 1.17 times their covalent radii and 0.7 Å of both atoms' shortest: none", "structure": {"cell_A": [[0.0, 6.966, 0.0], [-8.044, 0.0, 0.0], [0.0, 0.0, 61.44]], "symbols": "Se In In Se Se In In Se Se In In Se Se In In Se Se In In Se Se In In Se Se In In Se Se In In Se Se In In Se Se In In Se Se In In Se Se In In Se Se Se Ag Ag Ba Sn Se Se Se Se Ag Ag Ba Sn Se Se Se Se Ag Ag Ba Sn Se Se Se Se Ag Ag Ba Sn Se Se Se Se Ag Ag Ba Sn Se Se Se Se Ag Ag Ba Sn Se Se", "substrate_atoms": 48, "positions_from_the_learned_potential_A": [[-2.01, 3.49, 6.89], [-4.02, 2.33, 8.16], [-4.02, 2.32, 10.96], [-0.0, 0.0, 12.23], [-4.02, 2.32, 15.33], [-2.01, 1.16, 16.6], [-2.01, 1.16, 19.39], [-4.02, 2.32, 20.66], [-2.01, 1.16, 23.76], [-4.02, 6.97, 25.04], [-6.01, 3.47, 27.83], [-1.99, 1.14, 29.1], [-4.02, 0.01, 6.89], [-6.03, 5.81, 8.16], [-6.03, 5.81, 10.96], [-2.01, 3.48, 12.23], [-6.03, 5.81, 15.33], [-4.02, 4.64, 16.6], [-4.02, 4.64, 19.39], [-6.03, 5.81, 20.66], [-4.02, 4.64, 23.76], [-6.03, 3.48, 25.03], [-8.04, 6.93, 27.82], [-4.02, 4.64, 29.12], [-6.03, 3.49, 6.89], [-8.04, 2.33, 8.16], [-0.0, 2.32, 10.96], [-4.02, 0.0, 12.23], [-0.0, 2.32, 15.33], [-6.03, 1.16, 16.6], [-6.03, 1.16, 19.39], [0.0, 2.32, 20.66], [-6.03, 1.16, 23.76], [-0.0, 6.96, 25.03], [-2.03, 3.47, 27.83], [-6.04, 1.14, 29.06], [-8.04, 0.01, 6.89], [-2.01, 5.81, 8.16], [-2.01, 5.81, 10.96], [-6.03, 3.48, 12.23], [-2.01, 5.81, 15.33], [-8.04, 4.64, 16.6], [0.0, 4.64, 19.39], [-2.01, 5.81, 20.66], [-0.0, 4.64, 23.76], [-2.02, 3.48, 25.03], [-4.01, 6.95, 27.84], [-0.01, 4.6, 29.09], [-3.13, 5.57, 54.55], [-8.02, 2.8, 54.55], [-0.09, 0.86, 52.95], [-3.0, 0.55, 52.95], [-5.57, 4.18, 52.83], [-1.55, 4.19, 53.14], [-2.93, 2.67, 51.57], [-0.17, 5.69, 51.58], [-7.01, 2.16, 50.58], [-4.13, 6.21, 50.58], [-4.1, 4.18, 49.08], [-7.03, 4.19, 49.08], [-1.54, 0.7, 49.09], [-5.56, 0.7, 49.09], [-6.99, 6.24, 47.56], [-4.14, 2.13, 47.56], [-2.97, 5.64, 46.72], [-0.12, 2.73, 46.72], [-0.07, 0.69, 45.19], [-3.01, 0.71, 45.2], [-5.57, 4.18, 45.21], [-1.54, 4.18, 45.21], [-2.97, 2.75, 43.68], [-0.12, 5.61, 43.68], [-6.99, 2.15, 42.84], [-4.14, 6.21, 42.84], [-4.1, 4.18, 41.31], [-7.03, 4.19, 41.32], [-1.54, 0.7, 41.33], [-5.56, 0.7, 41.33], [-6.99, 6.24, 39.8], [-4.14, 2.13, 39.8], [-2.97, 5.64, 38.96], [-0.12, 2.73, 38.96], [-0.07, 0.74, 37.39], [-3.05, 0.66, 37.39], [-5.57, 4.19, 37.42], [-1.54, 4.19, 37.46], [-2.97, 2.74, 35.94], [-0.11, 5.64, 35.94], [-6.97, 2.21, 34.96], [-4.18, 6.19, 34.96], [-4.12, 4.08, 33.58], [-7.02, 4.33, 33.56], [-1.55, 0.71, 33.65], [-5.56, 0.72, 33.41], [-7.11, 6.28, 31.98], [-4.01, 2.13, 32.0]], "relaxed_positions_A": [[-2.01, 3.49, 6.89], [-4.02, 2.33, 8.16], [-4.02, 2.32, 10.96], [0.0, 0.0, 12.23], [-4.02, 2.32, 15.33], [-2.01, 1.16, 16.6], [-2.01, 1.16, 19.39], [-4.02, 2.32, 20.66], [-2.01, 1.16, 23.76], [-4.02, 6.97, 25.03], [-6.02, 3.49, 27.81], [-1.98, 1.12, 29.08], [-4.02, 0.01, 6.89], [-6.03, 5.81, 8.16], [-6.03, 5.81, 10.96], [-2.01, 3.48, 12.23], [-6.03, 5.81, 15.33], [-4.02, 4.64, 16.6], [-4.02, 4.64, 19.39], [-6.03, 5.81, 20.66], [-4.02, 4.64, 23.76], [-6.03, 3.49, 25.03], [-8.02, 6.95, 27.8], [-4.01, 4.63, 29.11], [-6.03, 3.49, 6.89], [-8.04, 2.33, 8.16], [0.0, 2.32, 10.96], [-4.02, 0.0, 12.23], [0.0, 2.32, 15.33], [-6.03, 1.16, 16.6], [-6.03, 1.16, 19.39], [0.0, 2.32, 20.66], [-6.03, 1.16, 23.76], [-0.0, 6.96, 25.02], [-2.02, 3.46, 27.81], [-6.03, 1.17, 29.05], [-8.04, 0.01, 6.89], [-2.01, 5.81, 8.16], [-2.01, 5.81, 10.96], [-6.03, 3.48, 12.23], [-2.01, 5.81, 15.33], [-8.04, 4.64, 16.6], [0.0, 4.64, 19.39], [-2.01, 5.81, 20.66], [0.0, 4.64, 23.76], [-2.01, 3.48, 25.02], [-4.01, 6.95, 27.82], [-0.02, 4.62, 29.05], [-3.13, 5.58, 54.55], [-8.02, 2.81, 54.55], [-0.1, 0.87, 52.95], [-3.0, 0.55, 52.95], [-5.57, 4.18, 52.83], [-1.55, 4.2, 53.14], [-2.93, 2.68, 51.57], [-0.17, 5.7, 51.58], [-7.01, 2.17, 50.58], [-4.13, 6.22, 50.58], [-4.1, 4.18, 49.08], [-7.04, 4.2, 49.08], [-1.55, 0.71, 49.09], [-5.57, 0.71, 49.09], [-6.99, 6.25, 47.56], [-4.14, 2.14, 47.56], [-2.97, 5.65, 46.72], [-0.12, 2.74, 46.72], [-0.08, 0.7, 45.19], [-3.01, 0.72, 45.2], [-5.57, 4.19, 45.21], [-1.54, 4.19, 45.21], [-2.97, 2.76, 43.68], [-0.12, 5.62, 43.68], [-7.0, 2.16, 42.84], [-4.14, 6.22, 42.84], [-4.1, 4.18, 41.31], [-7.04, 4.2, 41.32], [-1.55, 0.71, 41.33], [-5.57, 0.71, 41.33], [-6.99, 6.25, 39.8], [-4.14, 2.14, 39.8], [-2.97, 5.65, 38.96], [-0.12, 2.74, 38.96], [-0.07, 0.75, 37.4], [-3.05, 0.67, 37.39], [-5.57, 4.19, 37.43], [-1.54, 4.19, 37.47], [-2.96, 2.75, 35.96], [-0.13, 5.64, 35.96], [-6.97, 2.24, 34.94], [-4.18, 6.19, 34.95], [-4.12, 4.07, 33.58], [-7.02, 4.35, 33.57], [-1.55, 0.72, 33.65], [-5.57, 0.73, 33.4], [-7.1, 6.29, 31.98], [-4.02, 2.13, 31.99]], "largest_force_eV_per_A": 0.062}, "run_times": ["structure search with the learned potential PET-MAD and D3 (96 atoms): 167 s on 16 vCPUs (AMD EPYC).", "r²SCAN+rVV10 potentials and edges of a bulk crystal in our DFT code, 2 runs (4 to 8 atoms): 8 s each on 16 vCPUs (AMD EPYC, Intel Xeon).", "HSE06 band edges of a bulk crystal in our DFT code, 2 runs (4 to 8 atoms): 13 to 16 s each on 16 vCPUs (AMD EPYC).", "r²SCAN+rVV10 relaxation of a slab in our DFT code, 3 runs (48 to 96 atoms): 27 to 136 s each on 16 vCPUs (AMD EPYC, Intel Xeon).", "r²SCAN+rVV10 single point of a slab in our DFT code, 3 runs (48 to 96 atoms): 60 to 522 s each on 16 vCPUs (Intel Xeon)."]}